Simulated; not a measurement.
{"formula": "Sr2Ga2SiO7", "space_group": "P2_1", "property": "lattice thermal conductivity", "of": {"temperature_K": 300}, "method": {"name": "the phonons' Boltzmann equation with three-phonon, four-phonon and isotope scattering, and wave-like tunnelling between branches, on forces from r²SCAN", "program": "The DFT code, phono3py 4.13 and FourPhonon 1.3, with our own scripts for the force constants", "known_error": "In our test of r²SCAN near 300 K on 44 crystals that are bonded in three dimensions, it lay typically 13% above single crystals' measured values and 50% above polycrystals', and one in ten was off by a factor of 2."}, "notes": ["The crystal is taken as perfectly ordered, and any mixing of its elements on one kind of site, as in a solid solution, would usually lower the conductivity, and greatly if their masses differ widely.", "The conductivity is a mean over directions, for the perfect lattice as it is at 0 K, whether or not that survives to this temperature.", "The force constants were fitted to the forces in 142 randomly displaced supercells, with Born charges found by perturbation theory with r²SCAN.", "The strongest bonds set the cubic forces' share, which says little of a loosely held atom.", "The carriers' medians are weighted by the heat that each mode carries, and that of the free path needn't be the product of the other two. These medians follow whichever modes still carry the heat, so more scattering can raise them.", "Branches are counted from the lowest at each wavevector.", "The phonons' mesh has 225 wavevectors, and a listed mode's share of the heat is that of all its equivalent wavevectors together. The modes nearest Γ also stand for the longer waves that the mesh misses, so their shares, and those of the lowest frequencies, depend on the mesh.", "Tunnelling between branches is in the conductivity, and is left out of the shares of the heat and of the medians.", "An element's sites are numbered in the order in which the structure lists them.", "Wavevectors q are in the reciprocal axes of the conventional cell.", "The remaining notes are on the crystal's structure and ground state.", "The gap in r²SCAN is typically 20 to 30% too narrow, by our tests."], "structure": {"cell": {"a": 5.315, "b": 7.971, "c": 7.98, "beta": 90.33}, "sites": [["Sr", "2a", -0.0002, 0, 0.4043], ["Sr", "2a", 0.0168, 0.3218, 0.0779], ["Ga", "2a", 0.4714, 0.5239, 0.893], ["Ga", "2a", 0.4982, 0.6654, 0.2556], ["Si", "2a", 0.4515, 0.8078, 0.6088], ["O", "2a", 0.194, 0.0238, 0.1134], ["O", "2a", 0.2477, 0.3069, 0.3954], ["O", "2a", 0.2985, 0.3342, 0.8189], ["O", "2a", 0.3015, 0.5823, 0.087], ["O", "2a", 0.3097, 0.7487, 0.433], ["O", "2a", 0.3195, 0.9904, 0.6499], ["O", "2a", 0.3288, 0.6826, 0.7486]], "relaxed_in": "r²SCAN", "starting_structure": "a guess, made by putting other elements into another crystal's structure, and relaxing or resizing it with learned potentials"}, "values": {"conductivity_W_per_m_K": 2.6, "conductivity_by_axis_W_per_m_K": {"a": 2.4, "b": 2.8, "c": 2.5}, "isotopically_pure_conductivity_W_per_m_K": 2.6, "conductivity_in_100_nm_grains_W_per_m_K": 1.8, "conductivity_by_axis_within_one_100_nm_grain_W_per_m_K": {"a": 1.7, "b": 1.9, "c": 1.8}, "frequency_below_which_heat_is_carried_in_100_nm_grains_cm-1": {"50%": 57, "90%": 197}, "percent_of_heat_by_the_lowest_three_branches_in_100_nm_grains": 66, "lattice_thermal_diffusivity_mm2_per_s": 1.2, "isochoric_heat_capacity_MJ_per_m3_K": 2.18, "heat_carriers": {"median_free_path_nm": 45, "median_speed_km_per_s": 3.0, "median_lifetime_ps": 15, "percent_of_heat_capacity_that_carries_half_the_heat": 0.32}, "frequency_below_which_heat_is_carried_cm-1": {"50%": 44, "90%": 144}, "percent_of_heat_by_frequency_cm-1": {"0 to 50": 51, "50 to 75": 27, "75 to 100": 5, "100 to 125": 4, "125 to 150": 3, "150 to 175": 2, "175 to 200": 1, "200 to 225": 1, "225 to 250": 0, "over 250": 5}, "percent_of_heat_by_branch": {"1": 19, "2": 39, "3": 19, "4": 3, "5": 1, "6": 1, "7 to 72": 17}, "modes_that_carry_the_most_heat": [{"branch": 2, "at": "q = (0, 1/5, 0)", "equivalent_wavevectors": 2, "frequency_cm-1": 30, "speed_km_per_s": 3.5, "lifetime_ps": 58, "percent_of_heat": 7.1}, {"branch": 3, "at": "q = (1/9, 0, 0)", "equivalent_wavevectors": 2, "frequency_cm-1": 40, "speed_km_per_s": 5.7, "lifetime_ps": 28, "percent_of_heat": 6.9}, {"branch": 2, "at": "q = (0, 0, 1/5)", "equivalent_wavevectors": 2, "frequency_cm-1": 30, "speed_km_per_s": 3.5, "lifetime_ps": 54, "percent_of_heat": 6.6}, {"branch": 3, "at": "q = (0, 1/5, 0)", "equivalent_wavevectors": 2, "frequency_cm-1": 51, "speed_km_per_s": 5.5, "lifetime_ps": 16, "percent_of_heat": 5.0}, {"branch": 1, "at": "q = (1/9, 1/5, 0)", "equivalent_wavevectors": 4, "frequency_cm-1": 36, "speed_km_per_s": 3.1, "lifetime_ps": 27, "percent_of_heat": 4.3}, {"branch": 2, "at": "q = (1/9, 1/5, 0)", "equivalent_wavevectors": 4, "frequency_cm-1": 37, "speed_km_per_s": 3.3, "lifetime_ps": 25, "percent_of_heat": 4.2}, {"branch": 3, "at": "q = (0, 0, 1/5)", "equivalent_wavevectors": 2, "frequency_cm-1": 50, "speed_km_per_s": 5.3, "lifetime_ps": 13, "percent_of_heat": 3.8}, {"branch": 2, "at": "q = (0, 1/5, 1/5)", "equivalent_wavevectors": 4, "frequency_cm-1": 38, "speed_km_per_s": 3.0, "lifetime_ps": 18, "percent_of_heat": 2.7}], "heat_capacity_weighted_anharmonic_linewidth_percent_of_frequency": 2.6, "cubic_forces_at_classical_thermal_displacements_percent_of_harmonic": 16, "four_phonon_percent_of_heat_carrying_phonons_scattering": 11, "tunnelling_percent_of_conductivity": 15}, "ground_state": {"method": "r²SCAN", "program": "dft", "energy_above_hull_meV_per_atom": 0, "magnetic_order": "none"}, "notes_on_the_results": {"notes": ["The conductivity would be 11% higher without four-phonon scattering, and unchanged in the relaxation-time approximation.", "Our own correction for the longest sound waves, which phono3py's mesh samples poorly, gives 20% of the conductivity.", "The grains' walls are taken to scatter every phonon. The conductivity in grains includes 0.39 W/(m K) of tunnelling, which was calculated again with the walls' scattering added to the modes' widths. The values by axis within one grain include tunnelling.", "Tunnelling isn't calculated again for the mean values without four-phonon scattering and with one isotope of each element, but is held at 0.39 W/(m K).", "By the fitted force constants, the lowest optical mode at Γ is 72 cm⁻¹, with 89% of its kinetic energy on Sr (55% on Sr2 and 34% on Sr1); and the lowest mode of the waves that double the cell, at q = (0, 0, 1/2), is 51 cm⁻¹, with 40% of its kinetic energy on Sr (31% on Sr1), 35% on O (14% on O6) and 17% on Ga (14% on Ga2). A mode can be low because its atoms are heavy, so these shares needn't show which atom is held most loosely.", "A separate calculation of its harmonic spectrum, by frozen waves, found no imaginary mode at its own wavevectors."]}, "run_times": {"this_property": ["Drawing of randomly displaced supercells: 5 s on 4 vCPUs (Intel Xeon).", "r²SCAN single point, 146 runs: from 6 s (72 atoms, 4 k-points) to 29 s (120 atoms, 2×2×2 k-mesh) on 16 vCPUs, summing to 30 min.", "r²SCAN DFPT permittivity and Born charges with their ground state (24 atoms, 24 k-points, further k-points of its own for the field's response): 27 s on 16 vCPUs (AMD EPYC).", "phono3py and FourPhonon, phonon Boltzmann transport with three-phonon scattering and randomly sampled four-phonon processes, after a fit of force constants to given forces (24 atoms, 225 three-phonon q-points): 28 min on 16 vCPUs (AMD EPYC).", "Together these used 16 vCPU-hours."]}}